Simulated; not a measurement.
{"material": "I4/mcm Zr₂Ni(110) on P6₃/mmc BN(0001)", "family": "metals on semiconductors and insulators", "design": {"substrate": "BN", "film": "Zr2Ni", "fit": 1}, "method": "One abrupt interface between two stoichiometric slabs in vacuum, at 0 K, with the film strained to the substrate. Indices are on the axes of each space group's standard setting. Each crystal was relaxed beforehand in r²SCAN+rVV10 in VASP. The learned potential PET-MAD ranked its faces and endings, and with D3 chose the arrangement, and but for magnetic metals and some other magnets set the film's thinning and inner displacements and each slab's far face, which DFT holds as they are. r²SCAN+rVV10 in our DFT code (PAW, 480 eV, dipole correction) relaxed up to 6 Å on each side of the interface, and the same atoms of each slab alone, for up to three pairs of endings. The values are those of the pair with the highest work of separation less the cost of its two cuts, which is the potential's less what the bare slabs gain in DFT. Band edges are those of the unstrained bulk crystals in HSE06, plus any spin–orbit shift from r²SCAN in VASP, lined up by the atoms' potentials in each slab's middle, and followed to the interface along any field there.", "check_against_measurements": {"summary": "The barriers were compared with published measurements on 249 pairs, whatever face was measured and with a pair's two barriers related by its measured gap, and were 0.45 eV off for electrons and 0.53 for holes (root mean square), with the largest misses on wide gaps. Their differences between two substrates under one metal beat predicting none, though for electrons only narrowly without the gaps of over 5 eV, but those between two metals on one substrate didn't: they were 0.44 eV off against 0.38, though 70% of those measured at 0.2 eV or more had the right sign. The works were compared with those of 62 pairs, mostly from liquid drops on ceramics or glass and then raised by 28% (the median by which the solid metals' calculated surface energies exceed their liquids' measured surface tensions), and were 0.76 J/m² too high on average, most of all on nitrides, SiC and diamond, and their differences were worse than predicting none (1.04 against 0.54 J/m²). The dipole is unchecked. Where two metals' barriers were calculated to differ by 0.65 eV or more, the measured difference was typically a third of that, so a ranking of metals is the calculation's, and may not hold in real contacts. The 25 electron barriers that were calculated at 0.6 eV or less, with 1.5 eV or more for holes, were 0.5 eV too low on average. About a fifth of the library was added after this comparison: most of its magnets, ordered alloys and semimetals, every crystal of over 24 atoms, and those with Pr, Nd or a noble gas. Eleven electron barriers with those metals, seven of them Cr's, were then 0.77 eV off, or 0.43 without Cr on BN, which was 2.2 eV too low. Three more were stopped unfinished.", "properties": {"electron barrier": {"bar": "missed, with an error in a change of substrate of 0.63 eV, against a bar of 0.40 and 1.31 for predicting no change", "least_change_taken_as_resolved": "0.65 eV"}, "hole barrier": {"bar": "missed, with an error in a change of substrate of 0.80 eV, against a bar of 0.40 and 1.71 for predicting no change", "least_change_taken_as_resolved": "0.8 eV"}}, "failed": {"a barrier's change between two metals on one substrate": "an error of 0.44 eV, against a bar of 0.40 and 0.38 for predicting no change", "work of separation": "an error in a change of 1.04 J/m², against a bar of 0.45 and 0.54 for predicting no change"}}, "known_limit": "Against measurements of liquid metals on crystals with a gap, this method's works of separation did worse than predicting no change. They are those of ideal, clean faces, and can be many times the measured ones, above all on diamond, SiC and nitrides.", "warnings": ["Nothing tests how far the two crystals would react in time, or whether this interface could be grown. Other faces, endings or oxygen contents can give very different values."], "substrate": {"formula": "BN", "space_group": "P6_3/mmc", "lattice_lengths_A": [2.502, 2.502, 6.471], "face": "(0001)", "cells_in_the_ending": 1, "outer_planes_before_relaxing": "BN, BN at 3.2 Å", "on_the_relaxed_bare_face": "each element's outermost atom lies at a depth of 0.0 Å for B and 0.0 Å for N", "hse06_gap_eV": 5.52, "r2scan_rvv10_gap_without_spin_orbit_coupling_eV": 4.72, "spin_orbit_coupling_included": false, "bare_ionisation_energy_eV": 6.58, "bare_electron_affinity_eV": 1.07}, "film": {"formula": "Zr2Ni", "space_group": "I4/mcm", "lattice_lengths_A": [6.451, 6.451, 5.235], "face": "(110)", "cells_in_the_ending": 1, "outer_planes_before_relaxing": "Zr₂, Zr at 1.5 Å, Ni₂ at 2.3 Å", "on_the_relaxed_bare_face": "each element's outermost atom lies at a depth of 0.0 Å for Zr and 2.1 Å for Ni", "note": "The lattice lengths are the unstrained crystal's, and the bare levels the strained film's.", "bare_work_function_eV": 3.48}, "fit": "3 cells of Zr₂Ni(110) on 13 of BN(0001), with [1-1-3] along [7-5-20], in 70.5 Å² and 210 atoms; the film is strained by −0.5% and −1.1% in the plane and +1.2% along its normal", "values": {"electron_barrier_eV": 1.76, "hole_barrier_eV": 3.76, "work_of_separation_J_per_m2": 0.69, "shortest_distance_across_A": 2.42, "interface_dipole_eV": 0.65}, "standard_errors": {}, "definitions": {"electron_barrier_eV": "The substrate's conduction edge less the Fermi level.", "hole_barrier_eV": "The Fermi level less the substrate's valence edge.", "work_of_separation_J_per_m2": "The energy to part the interface into two relaxed slabs, with the film still strained.", "shortest_distance_across_A": "The shortest distance between an atom of the substrate and one of the film.", "interface_dipole_eV": "How far joining raises the film's levels against the substrate's, from where a common vacuum level puts them."}, "search": ["the learned potential PET-MAD, with D3's dispersion, relaxed 32 placings of 2 pairs of endings, and has a work of separation of 0.53 J/m² for this one", "BN ends, before relaxing and in one cell of its face, in BN, BN at 3.2 Å", "Zr₂Ni ends, before relaxing and in one cell of its face, in Zr₂, Zr at 1.5 Å, Ni₂ at 2.3 Å"], "other_endings": ["in the same DFT with Zr₂Ni ending in Zr, Ni₂ at 0.8 Å, Zr at 1.6 Å, which ranks 0.20 J/m² behind: electron barrier 1.32 eV, hole barrier 4.20 eV, dipole +1.25 eV and work of separation 0.48 J/m², with a bare work function of 3.64 eV for Zr₂Ni and Zr–N nearest across (its joined cell's furthest atom, of Zr, moved 0.24 Å)"], "bonding": "shortest distance across 2.42 Å (Zr–N, the film's atom first); contacts within 1.17 times their covalent radii and 0.7 Å of both atoms' shortest: Zr–N 17.0 per nm² at 2.42–2.87 Å, Zr–B 18.4 per nm² at 2.52–2.88 Å", "structure": {"cell_A": [[-2.502, 8.668, 0.0], [-6.256, -6.501, 0.0], [0.0, 0.0, 44.8]], "symbols": "B N B N B N B N B N B N B N B N B N B N B N B N B N B N B N B N B N B N B N B N B N B N B N B N B N B N B N B N B N B N B N B N B N B N B N B N B N B N B N B N B N B N B N B N B N B N B N B N B N B N B N B N B N B N B N B N B N B N B N B N B N B N B N B N B N B N B N B N B N B N B N B N B N B N B N B N B N B N Zr Ni Ni Zr Zr Zr Zr Ni Ni Zr Zr Zr Zr Ni Ni Zr Zr Zr Zr Ni Ni Zr Zr Zr Zr Ni Ni Zr Zr Zr Zr Ni Ni Zr Zr Zr Zr Ni Ni Zr Zr Zr Zr Ni Ni Zr Zr Zr Zr Ni Ni Zr Zr Zr", "substrate_atoms": 156, "positions_from_the_learned_potential_A": [[-4.99, -2.89, 6.89], [-3.74, -3.61, 6.89], [-3.76, -3.62, 10.21], [-5.01, -2.9, 10.21], [-5.0, -2.89, 13.58], [-3.75, -3.61, 13.58], [-3.75, -3.61, 16.82], [-5.0, -2.89, 16.82], [-5.0, -2.89, 20.16], [-3.75, -3.61, 20.18], [-3.75, -3.67, 23.55], [-5.03, -2.92, 23.53], [-6.24, -0.72, 6.89], [-4.99, -1.44, 6.89], [-5.01, -1.45, 10.21], [-6.27, -0.73, 10.21], [-6.26, -0.72, 13.58], [-5.0, -1.44, 13.58], [-5.0, -1.44, 16.82], [-6.26, -0.72, 16.82], [-6.25, -0.72, 20.16], [-5.0, -1.44, 20.17], [-5.05, -1.46, 23.47], [-6.28, -0.76, 23.2], [-7.49, 1.44, 6.89], [-6.24, 0.72, 6.89], [-6.27, 0.71, 10.21], [-7.52, 1.44, 10.21], [-7.51, 1.44, 13.58], [-6.26, 0.72, 13.58], [-6.26, 0.72, 16.82], [-7.51, 1.44, 16.82], [-7.51, 1.45, 20.17], [-6.25, 0.72, 20.16], [-6.27, 0.68, 23.44], [-7.51, 1.42, 23.43], [-3.74, -0.72, 6.89], [-2.49, -1.44, 6.89], [-2.51, -1.45, 10.21], [-3.76, -0.73, 10.21], [-3.75, -0.72, 13.58], [-2.5, -1.44, 13.58], [-2.5, -1.44, 16.82], [-3.75, -0.72, 16.82], [-3.75, -0.72, 20.16], [-2.5, -1.44, 20.17], [-2.49, -1.44, 23.48], [-3.77, -0.74, 23.54], [-4.99, 1.44, 6.89], [-3.74, 0.72, 6.89], [-3.76, 0.71, 10.21], [-5.01, 1.44, 10.21], [-5.0, 1.44, 13.58], [-3.75, 0.72, 13.58], [-3.75, 0.72, 16.82], [-5.0, 1.44, 16.82], [-5.0, 1.44, 20.15], [-3.75, 0.72, 20.15], [-3.75, 0.71, 23.31], [-5.01, 1.41, 23.35], [-6.24, 3.61, 6.89], [-4.99, 2.89, 6.89], [-5.01, 2.88, 10.21], [-6.27, 3.6, 10.21], [-6.26, 3.61, 13.58], [-5.0, 2.89, 13.58], [-5.0, 2.89, 16.82], [-6.26, 3.61, 16.82], [-6.26, 3.61, 20.17], [-5.0, 2.89, 20.16], [-5.02, 2.86, 23.34], [-6.25, 3.59, 23.28], [-2.49, 1.44, 6.89], [-1.23, 0.72, 6.89], [-1.26, 0.71, 10.21], [-2.51, 1.44, 10.21], [-2.5, 1.44, 13.58], [-1.25, 0.72, 13.58], [-1.25, 0.72, 16.82], [-2.5, 1.44, 16.82], [-2.5, 1.44, 20.13], [-1.25, 0.72, 20.14], [-1.26, 0.7, 23.26], [-2.51, 1.43, 23.16], [-3.74, 3.61, 6.89], [-2.49, 2.89, 6.89], [-2.51, 2.88, 10.21], [-3.76, 3.6, 10.21], [-3.75, 3.61, 13.58], [-2.5, 2.89, 13.58], [-2.5, 2.89, 16.82], [-3.75, 3.61, 16.82], [-3.75, 3.61, 20.14], [-2.5, 2.89, 20.14], [-2.52, 2.87, 23.06], [-3.76, 3.58, 23.2], [-4.99, 5.78, 6.89], [-3.74, 5.06, 6.89], [-3.76, 5.05, 10.21], [-5.01, 5.77, 10.21], [-5.0, 5.78, 13.58], [-3.75, 5.06, 13.58], [-3.75, 5.06, 16.82], [-5.0, 5.78, 16.82], [-5.0, 5.78, 20.17], [-3.75, 5.06, 20.16], [-3.76, 5.02, 23.35], [-5.0, 5.77, 23.56], [-6.24, -5.06, 6.89], [-7.49, 2.89, 6.89], [-7.52, 2.88, 10.21], [-6.27, -5.07, 10.21], [-6.26, -5.06, 13.58], [-7.51, 2.89, 13.58], [-7.51, 2.89, 16.82], [-6.26, -5.06, 16.82], [-6.25, -5.06, 20.15], [-7.51, 2.89, 20.17], [-7.5, 2.87, 23.49], [-6.27, -5.06, 23.33], [-1.23, 3.61, 6.89], [-6.24, -3.61, 6.89], [-6.27, -3.62, 10.21], [-1.26, 3.6, 10.21], [-1.25, 3.61, 13.58], [-6.26, -3.61, 13.58], [-6.26, -3.61, 16.82], [-1.25, 3.61, 16.82], [-1.25, 3.61, 20.13], [-6.25, -3.61, 20.15], [-6.29, -3.63, 23.3], [-1.28, 3.59, 23.15], [-2.49, 5.78, 6.89], [-7.49, -1.44, 6.89], [-7.52, -1.45, 10.21], [-2.51, 5.77, 10.21], [-2.5, 5.78, 13.58], [-7.51, -1.44, 13.58], [-7.51, -1.44, 16.82], [-2.5, 5.78, 16.82], [-2.5, 5.78, 20.15], [-7.51, -1.44, 20.14], [-7.52, -1.46, 23.25], [-2.53, 5.75, 23.32], [-1.23, -0.72, 6.89], [-2.49, 7.22, 6.89], [-2.51, 7.21, 10.21], [-1.26, -0.73, 10.21], [-1.25, -0.72, 13.58], [-2.5, 7.22, 13.58], [-2.5, 7.22, 16.82], [-1.25, -0.72, 16.82], [-1.25, -0.72, 20.16], [-2.5, 7.22, 20.16], [-2.52, 7.22, 23.47], [-1.27, -0.73, 23.21], [-4.78, -3.21, 37.91], [-4.17, -0.68, 37.26], [-4.79, 6.18, 37.26], [-6.67, -1.41, 36.41], [-3.76, -2.15, 34.98], [-5.81, -4.28, 34.99], [-6.66, -1.41, 33.45], [-4.78, 6.17, 32.63], [-4.16, -0.69, 32.63], [-4.78, -3.22, 31.83], [-5.64, -0.34, 30.32], [-1.44, 4.02, 30.3], [-4.79, -3.2, 28.79], [-4.15, -0.69, 28.0], [-4.8, 6.19, 28.0], [-6.68, -1.41, 27.11], [-3.77, -2.12, 25.79], [-5.72, -4.3, 25.73], [-2.28, 6.9, 37.91], [-7.92, 2.93, 37.26], [-6.04, 1.13, 37.26], [-1.66, 0.04, 36.41], [-7.52, 1.46, 34.98], [-3.31, 5.84, 34.99], [-1.66, 0.04, 33.45], [-6.03, 1.12, 32.63], [-7.91, 2.93, 32.63], [-2.28, 6.9, 31.83], [-0.63, 1.12, 30.31], [-2.68, -1.03, 30.32], [-2.3, 6.89, 28.82], [-7.9, 2.95, 28.0], [-6.02, 1.12, 28.02], [-1.65, 0.07, 27.14], [-7.55, 1.42, 25.84], [-3.29, 5.93, 25.76], [-3.53, 1.85, 37.91], [-2.92, 4.37, 37.26], [-1.04, 2.57, 37.26], [-5.42, 3.65, 36.41], [-2.51, 2.91, 34.98], [-4.56, 0.78, 34.99], [-5.41, 3.65, 33.45], [-1.03, 2.56, 32.63], [-2.91, 4.37, 32.63], [-3.53, 1.84, 31.83], [-4.38, 4.72, 30.32], [-6.44, 2.58, 30.32], [-3.51, 1.86, 28.8], [-2.9, 4.38, 27.95], [-1.02, 2.58, 27.93], [-5.39, 3.66, 27.14], [-2.56, 2.93, 25.7], [-4.59, 0.84, 25.81]], "relaxed_positions_A": [[-4.99, -2.89, 6.89], [-3.74, -3.61, 6.89], [-3.76, -3.62, 10.21], [-5.01, -2.9, 10.21], [-5.0, -2.89, 13.58], [-3.75, -3.61, 13.58], [-3.75, -3.61, 16.82], [-5.0, -2.89, 16.82], [-5.01, -2.89, 20.09], [-3.76, -3.61, 20.09], [-3.75, -3.64, 23.48], [-5.01, -2.9, 23.53], [-6.24, -0.72, 6.89], [-4.99, -1.44, 6.89], [-5.01, -1.45, 10.21], [-6.27, -0.73, 10.21], [-6.26, -0.72, 13.58], [-5.0, -1.44, 13.58], [-5.0, -1.44, 16.82], [-6.26, -0.72, 16.82], [-6.26, -0.72, 20.09], [-5.01, -1.45, 20.09], [-5.04, -1.43, 23.47], [-6.27, -0.73, 23.23], [-7.49, 1.44, 6.89], [-6.24, 0.72, 6.89], [-6.27, 0.71, 10.21], [-7.52, 1.44, 10.21], [-7.51, 1.44, 13.58], [-6.26, 0.72, 13.58], [-6.26, 0.72, 16.82], [-7.51, 1.44, 16.82], [-7.51, 1.44, 20.09], [-6.26, 0.72, 20.09], [-6.26, 0.71, 23.44], [-7.51, 1.45, 23.46], [-3.74, -0.72, 6.89], [-2.49, -1.44, 6.89], [-2.51, -1.45, 10.21], [-3.76, -0.73, 10.21], [-3.75, -0.72, 13.58], [-2.5, -1.44, 13.58], [-2.5, -1.44, 16.82], [-3.75, -0.72, 16.82], [-3.76, -0.73, 20.09], [-2.5, -1.45, 20.1], [-2.48, -1.42, 23.49], [-3.76, -0.72, 23.55], [-4.99, 1.44, 6.89], [-3.74, 0.72, 6.89], [-3.76, 0.71, 10.21], [-5.01, 1.44, 10.21], [-5.0, 1.44, 13.58], [-3.75, 0.72, 13.58], [-3.75, 0.72, 16.82], [-5.0, 1.44, 16.82], [-5.01, 1.44, 20.08], [-3.76, 0.72, 20.08], [-3.73, 0.74, 23.38], [-5.0, 1.43, 23.37], [-6.24, 3.61, 6.89], [-4.99, 2.89, 6.89], [-5.01, 2.88, 10.21], [-6.27, 3.6, 10.21], [-6.26, 3.61, 13.58], [-5.0, 2.89, 13.58], [-5.0, 2.89, 16.82], [-6.26, 3.61, 16.82], [-6.26, 3.61, 20.09], [-5.01, 2.89, 20.08], [-5.01, 2.89, 23.3], [-6.24, 3.61, 23.26], [-2.49, 1.44, 6.89], [-1.23, 0.72, 6.89], [-1.26, 0.71, 10.21], [-2.51, 1.44, 10.21], [-2.5, 1.44, 13.58], [-1.25, 0.72, 13.58], [-1.25, 0.72, 16.82], [-2.5, 1.44, 16.82], [-2.5, 1.44, 20.06], [-1.25, 0.72, 20.08], [-1.24, 0.72, 23.29], [-2.49, 1.46, 23.19], [-3.74, 3.61, 6.89], [-2.49, 2.89, 6.89], [-2.51, 2.88, 10.21], [-3.76, 3.6, 10.21], [-3.75, 3.61, 13.58], [-2.5, 2.89, 13.58], [-2.5, 2.89, 16.82], [-3.75, 3.61, 16.82], [-3.76, 3.61, 20.06], [-2.5, 2.89, 20.05], [-2.5, 2.89, 23.04], [-3.75, 3.59, 23.2], [-4.99, 5.78, 6.89], [-3.74, 5.06, 6.89], [-3.76, 5.05, 10.21], [-5.01, 5.77, 10.21], [-5.0, 5.78, 13.58], [-3.75, 5.06, 13.58], [-3.75, 5.06, 16.82], [-5.0, 5.78, 16.82], [-5.01, 5.78, 20.09], [-3.76, 5.05, 20.08], [-3.75, 5.03, 23.36], [-5.0, 5.79, 23.54], [-6.24, -5.06, 6.89], [-7.49, 2.89, 6.89], [-7.52, 2.88, 10.21], [-6.27, -5.07, 10.21], [-6.26, -5.06, 13.58], [-7.51, 2.89, 13.58], [-7.51, 2.89, 16.82], [-6.26, -5.06, 16.82], [-6.26, -5.06, 20.08], [-7.51, 2.89, 20.09], [-7.49, 2.9, 23.48], [-6.24, -5.04, 23.33], [-1.23, 3.61, 6.89], [-6.24, -3.61, 6.89], [-6.27, -3.62, 10.21], [-1.26, 3.6, 10.21], [-1.25, 3.61, 13.58], [-6.26, -3.61, 13.58], [-6.26, -3.61, 16.82], [-1.25, 3.61, 16.82], [-1.25, 3.61, 20.06], [-6.26, -3.61, 20.07], [-6.28, -3.6, 23.31], [-1.27, 3.62, 23.15], [-2.49, 5.78, 6.89], [-7.49, -1.44, 6.89], [-7.52, -1.45, 10.21], [-2.51, 5.77, 10.21], [-2.5, 5.78, 13.58], [-7.51, -1.44, 13.58], [-7.51, -1.44, 16.82], [-2.5, 5.78, 16.82], [-2.5, 5.78, 20.08], [-7.51, -1.45, 20.07], [-7.51, -1.44, 23.26], [-2.52, 5.77, 23.36], [-1.23, -0.72, 6.89], [-2.49, 7.22, 6.89], [-2.51, 7.21, 10.21], [-1.26, -0.73, 10.21], [-1.25, -0.72, 13.58], [-2.5, 7.22, 13.58], [-2.5, 7.22, 16.82], [-1.25, -0.72, 16.82], [-1.25, -0.72, 20.1], [-2.5, 7.22, 20.09], [-2.52, 7.23, 23.52], [-1.26, -0.7, 23.26], [-4.78, -3.21, 37.9], [-4.17, -0.68, 37.25], [-4.79, 6.18, 37.25], [-6.67, -1.41, 36.4], [-3.76, -2.15, 34.97], [-5.81, -4.28, 34.98], [-6.66, -1.41, 33.44], [-4.78, 6.17, 32.63], [-4.16, -0.69, 32.62], [-4.78, -3.22, 31.82], [-5.64, -0.34, 30.31], [-1.42, 4.04, 30.3], [-4.81, -3.22, 28.81], [-4.15, -0.7, 28.05], [-4.82, 6.18, 28.03], [-6.69, -1.47, 27.11], [-3.77, -2.14, 25.85], [-5.77, -4.34, 25.78], [-2.28, 6.9, 37.9], [-7.92, 2.93, 37.25], [-6.04, 1.12, 37.25], [-1.66, 0.03, 36.4], [-7.52, 1.46, 34.97], [-3.31, 5.83, 34.98], [-1.66, 0.04, 33.44], [-6.03, 1.12, 32.63], [-7.91, 2.92, 32.62], [-2.28, 6.9, 31.82], [-0.64, 1.11, 30.31], [-2.68, -1.03, 30.31], [-2.3, 6.88, 28.8], [-7.92, 2.94, 28.04], [-6.03, 1.09, 28.06], [-1.68, 0.05, 27.13], [-7.55, 1.44, 25.88], [-3.25, 5.89, 25.82], [-3.53, 1.85, 37.9], [-2.91, 4.37, 37.25], [-1.03, 2.57, 37.25], [-5.41, 3.65, 36.4], [-2.51, 2.91, 34.97], [-4.56, 0.78, 34.98], [-5.41, 3.65, 33.44], [-1.03, 2.56, 32.63], [-2.9, 4.37, 32.62], [-3.53, 1.84, 31.82], [-4.39, 4.7, 30.31], [-6.42, 2.57, 30.32], [-3.51, 1.87, 28.75], [-2.92, 4.37, 27.96], [-1.05, 2.56, 27.94], [-5.4, 3.64, 27.14], [-2.58, 2.81, 25.57], [-4.67, 0.79, 25.85]], "largest_force_eV_per_A": 0.048}, "run_times": ["structure search with the learned potential PET-MAD and D3 (210 atoms): 1,018 s on 16 vCPUs (AMD EPYC).", "r²SCAN+rVV10 potentials and edges of a bulk crystal in our DFT code (4 atoms): 3 s on 16 vCPUs (AMD EPYC).", "HSE06 band edges of a bulk crystal in our DFT code (4 atoms): 4 s on 16 vCPUs (AMD EPYC).", "r²SCAN+rVV10 relaxation of a slab in our DFT code, 5 runs (54 to 210 atoms): 44 to 497 s each on 16 vCPUs (AMD EPYC, Intel Xeon).", "r²SCAN+rVV10 single point of a slab in our DFT code, 5 runs (54 to 210 atoms): 57 to 440 s each on 16 vCPUs (AMD EPYC, Intel Xeon)."]}